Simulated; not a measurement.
{"material": "P-62m Pd₂Si(11-21) on I4/mmm KrF₂(101)", "family": "metals on semiconductors and insulators", "design": {"substrate": "KrF2", "film": "Pd2Si", "fit": 1}, "method": "Our DFT code. r²SCAN+rVV10 with PAW at 480 eV and a dipole correction, on two stoichiometric slabs that meet at one interface, in vacuum. A metal's slab is about 12 Å thick, and another's about 18 to 22 Å, or less in the densest crystals. The learned potential PET-MAD, with D3, thins the strained film, relaxes each slab's far face, and searches the placings of a few stored endings. It moves a magnetic metal, and some other magnets, only as a whole, and those thin as a usual metal does. For up to three pairs of endings, DFT then relaxes up to 6 Å on each side of the interface, with the rest of the film rigid, and the same atoms of each slab alone. The values are those of the pair with the highest work of separation less the cost of its two cuts, which is the potential's less what the bare slabs gain in DFT. Band edges are the unstrained bulk crystals' in HSE06, plus spin–orbit shifts from r²SCAN in VASP where an element is as heavy as Cu (in a magnet, only with Se, Br, Te or I). They are lined up by the atoms' potentials in each slab's middle, and followed to the interface along any field there. Where a metal's carriers enter r²SCAN's own bands, they are read just behind the relaxed atoms. The crystals were relaxed once beforehand in VASP's r²SCAN+rVV10, and PET-MAD ranked their faces.", "check_against_measurements": {"summary": "The barriers were compared with published measurements on 249 pairs, whatever face was measured and with a pair's two barriers related by its measured gap, and were 0.45 eV off for electrons and 0.53 for holes (root mean square), with the largest misses on wide gaps. Their differences between two substrates under one metal beat predicting none, though for electrons only narrowly without the gaps of over 5 eV, but those between two metals on one substrate didn't: they were 0.44 eV off against 0.38, though 70% of those measured at 0.2 eV or more had the right sign. The works were compared with those of 62 pairs, mostly from liquid drops on ceramics or glass and then raised by 28% (the median by which the solid metals' calculated surface energies exceed their liquids' measured surface tensions), and were 0.76 J/m² too high on average, most of all on nitrides, SiC and diamond, and their differences were worse than predicting none (1.04 against 0.54 J/m²). The dipole is unchecked. Where two metals' barriers were calculated to differ by 0.65 eV or more, the measured difference was typically a third of that, so a ranking of metals is the calculation's, and may not hold in real contacts. The 25 electron barriers that were calculated at 0.6 eV or less, with 1.5 eV or more for holes, were 0.5 eV too low on average. About a fifth of the library was added after this comparison: most of its magnets, ordered alloys and semimetals, every crystal of over 24 atoms, and those with Pr, Nd or a noble gas. Eleven electron barriers with those metals, seven of them Cr's, were then 0.77 eV off, or 0.43 without Cr on BN, which was 2.2 eV too low. Three more were stopped unfinished.", "properties": {"electron barrier": {"bar": "missed, with an error in a change of substrate of 0.63 eV, against a bar of 0.40 and 1.31 for predicting no change", "least_change_taken_as_resolved": "0.65 eV"}, "hole barrier": {"bar": "missed, with an error in a change of substrate of 0.80 eV, against a bar of 0.40 and 1.71 for predicting no change", "least_change_taken_as_resolved": "0.8 eV"}}, "failed": {"a barrier's change between two metals on one substrate": "an error of 0.44 eV, against a bar of 0.40 and 0.38 for predicting no change", "work of separation": "an error in a change of 1.04 J/m², against a bar of 0.45 and 0.54 for predicting no change"}}, "known_limit": "Against measurements of liquid metals on crystals with a gap, this method's works of separation did worse than predicting no change. They are those of ideal, clean faces, and can be many times the measured ones, above all on diamond, SiC and nitrides. Our DFT code often warns that a k-mesh, which is shifted off Γ, lacks the crystal's symmetry. For 107 bulk crystals with that warning, the HSE06 gaps were within 0.1 eV of VASP's. Its effect on the slabs is untested.", "no_result": "In the learned potential PET-MAD the two crystals' atoms mix at once, so the search found no abrupt interface.", "run_times": ["r²SCAN+rVV10 potentials and edges of a bulk crystal in our DFT code (3 atoms): 4 s on 16 vCPUs (AMD EPYC).", "HSE06 band edges of a bulk crystal in our DFT code (3 atoms): 5 s on 16 vCPUs (AMD EPYC)."]}